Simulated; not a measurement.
{"property": "segregation of a dopant, solute or vacancy to a planar fault", "host": "TiSi2", "host_structure": "C54", "fault": "stacking fault on (0 0 1), with a shift of 1/4[1 1 0]", "guest": "W on a site of Ti", "series": ["Guests on sites of Ti at the stacking fault on (0 0 1), with a shift of 1/4[1 1 0] in C54 TiSi2"], "definition": "A segregation energy is that of the cell with the guest at a site, less that with it at the reference, 11.8 Å from the fault's middle. A negative one means that the fault binds the guest.", "method": "r²SCAN, with plane waves and PAW, in a fixed periodic cell of 108 sites, in which the faults lie 26 Å apart and the guest 8.2 Å from its images. The learned potential PET-MAD, which knows no charge, relaxed 15 starts, with the guest or its neighbours pushed off each site. r²SCAN relaxed every atom, from each ideal site, keeping each start's symmetry. The plane waves faded out smoothly about a cutoff of 360 eV, with Gaussian smearing of 0.2 eV, and energies are taken to zero width. It was relaxed on 3×3×1 k-points, and its energy is on 9×9×2. The DFT code's search for lower electronic states ran on each final structure, on the coarser mesh, and included magnetic ones. PBEsol and RPBE repeated the main sites as single points on r²SCAN's structures, at 330 and 330 eV. The structures were scaled by 0.996 for PBEsol and 1.011 for RPBE, which brings the pure host to that functional's own volume. There is no spin–orbit coupling, and no vibration or temperature. Neighbours are listed out to 3.07 Å, or to 1.22 times the nearest one's distance if that is more.", "known_errors": "These segregation energies haven't been checked against measurements. Wider or longer cells, or denser k-meshes, moved the energies of ten substitutional solutes in nonmagnetic elemental metals by 0.005 eV (5%) on average, and at most by 0.02. Larger cells weren't tried in compounds. A search with three times the starts and no symmetry changed one of 13 cases drawn at random, none of them an interstitial, by over 0.01 eV. That was Ni in TiN, by 0.06, which can leave its site in several directions. A metal's expansion is an estimate, corrected by the finer mesh's stress and a guessed stiffness, and can differ by 0.05 Å from its relaxed structure's.", "segregation_energy_on_the_site_nearest_the_fault's_middle_eV": {"r2SCAN": -0.09, "PBEsol": -0.089, "RPBE": -0.082}, "agreement": "The methods agree on the sign. They span 0.008, or 9% of their mean size.", "sites": [{"height_ang": 1.09, "segregation_energy_eV": {"r2SCAN": -0.09, "PBEsol": -0.089, "RPBE": -0.082}, "r2SCAN": {"without_the_guest": {"neighbours_ang": "2 Si at 2.551, 2 Si at 2.574, 2 Si at 2.710, 2 Si at 2.740, 2 Si at 2.804", "bader_charge_e": 1.25}, "neighbours_ang": "2 Si at 2.558, 2 Si at 2.580, 2 Si at 2.720, 2 Si at 2.743, 1 Si at 2.774, 1 Si at 2.780", "move_off_the_site_ang": 0.01, "bader_charge_e": 0.14, "segregation_on_the_coarser_mesh_eV": -0.113}}, {"height_ang": 3.2, "segregation_energy_eV": {"r2SCAN": -0.053, "PBEsol": -0.052, "RPBE": -0.047}, "r2SCAN": {"without_the_guest": {"neighbours_ang": "2 Si at 2.562, 2 Si at 2.569, 2 Si at 2.720, 2 Si at 2.759, 2 Si at 2.775", "bader_charge_e": 1.25}, "neighbours_ang": "2 Si at 2.566, 2 Si at 2.578, 2 Si at 2.729, 2 Si at 2.752, 2 Si at 2.761", "move_off_the_site_ang": 0.01, "bader_charge_e": 0.15, "segregation_on_the_coarser_mesh_eV": -0.084}}, {"height_ang": 5.37, "segregation_energy_eV": {"r2SCAN": -0.046}, "r2SCAN": {"without_the_guest": {"neighbours_ang": "2 Si at 2.537, 2 Si at 2.558, 2 Si at 2.727, 2 Si at 2.740, 2 Si at 2.786", "bader_charge_e": 1.25}, "neighbours_ang": "2 Si at 2.547, 2 Si at 2.569, 2 Si at 2.734, 2 Si at 2.742, 2 Si at 2.766", "move_off_the_site_ang": 0.01, "bader_charge_e": 0.13, "segregation_on_the_coarser_mesh_eV": -0.058}}, {"height_ang": 9.62, "segregation_energy_eV": {"r2SCAN": 0.007}, "r2SCAN": {"without_the_guest": {"neighbours_ang": "4 Si at 2.545, 4 Si at 2.739, 2 Si at 2.775", "bader_charge_e": 1.25}, "neighbours_ang": "4 Si at 2.557, 4 Si at 2.744, 1 Si at 2.756, 1 Si at 2.761", "move_off_the_site_ang": 0.01, "bader_charge_e": 0.14, "segregation_on_the_coarser_mesh_eV": 0.004}}, {"height_ang": 11.75, "role": "the reference", "stands_at_eV": 0.0, "r2SCAN": {"without_the_guest": {"neighbours_ang": "4 Si at 2.546, 4 Si at 2.738, 2 Si at 2.777", "bader_charge_e": 1.25}, "neighbours_ang": "4 Si at 2.557, 4 Si at 2.744, 2 Si at 2.760", "move_off_the_site_ang": 0.0, "bader_charge_e": 0.14}}], "relaxation_volume_at_the_reference_from_the_cell's_pressure_r2SCAN_ang3": -3.1, "clean_fault_r2SCAN": {"energy_mJ_per_m2": 186, "expansion_along_the_normal_ang": 0.08, "volume_for_each_site_ang3": 14.01}, "perfect_crystal_r2SCAN": {"space_group": "Fddd (70)", "unstrained_cell_to_which_the_indices_refer": {"a_ang": 8.228, "b_ang": 4.778, "c_ang": 8.523, "alpha": 90.0, "beta": 90.0, "gamma": 90.0}, "bulk_modulus_at_fixed_shape_and_sites_GPa": 151}, "structures_r2SCAN": {"about": "The atoms are those nearest the guest, in Å from it, with z along the fault's normal.", "cell_ang": [[7.115, 4.132, 0.0], [-7.157, 4.132, 0.0], [-1.179, -2.066, 25.653]], "at_a_height_of_1.09_ang": ["W 0.000 0.000 0.000", "Si 1.263 -0.691 2.115", "Si -1.264 0.688 2.116", "Si 1.169 0.760 -2.171", "Si -1.160 -0.776 -2.170", "Si -2.369 1.334 -0.034", "Si 2.369 -1.341 -0.036", "Si 2.398 1.327 -0.024", "Si -2.399 -1.332 -0.026", "Si -0.034 2.774 -0.026", "Si 0.034 -2.780 -0.023", "Ti 1.182 2.065 2.106", "Ti -1.186 -2.073 2.106", "Ti -1.197 2.064 -2.199", "Ti 1.207 -2.085 -2.198", "Si 3.519 0.678 2.126", "Si -3.520 -0.681 2.125", "Si 1.195 3.376 -2.181", "Si 1.170 -3.441 2.125", "Si -3.587 0.714 -2.183", "Si 3.596 -0.730 -2.180", "Si -1.143 -0.682 4.258", "Si 1.147 0.677 4.258", "Si 0.029 1.368 -4.327", "Si -0.019 -1.390 -4.326", "Ti 3.576 -2.070 2.100"], "at_the_reference": ["W 0.000 0.000 0.000", "Si -0.044 -1.421 2.125", "Si 1.259 -0.663 -2.125", "Si -1.256 0.669 -2.125", "Si 0.047 1.422 2.126", "Si 2.361 -1.397 0.011", "Si -2.359 1.400 0.012", "Si 0.048 -2.743 -0.005", "Si -0.045 2.747 -0.006", "Si -2.386 -1.383 0.003", "Si 2.388 1.386 0.003", "Ti -1.180 -2.064 -2.123", "Ti -2.380 -0.002 2.131", "Ti 1.187 2.073 -2.123", "Ti 2.386 0.005 2.131", "Si -3.529 -0.667 -2.137", "Si -2.329 -2.736 2.138", "Si 3.533 0.674 -2.137", "Si 2.416 -2.743 2.135", "Si -1.185 3.458 -2.134", "Si -1.155 -0.679 -4.256", "Si 1.157 0.689 -4.256", "Si 1.167 0.667 4.263", "Si -1.164 -0.669 4.263", "Ti -3.575 2.071 -2.114", "Ti 0.025 -4.130 2.123"]}, "run_times": ["r²SCAN relaxation of the perfect crystal, in the DFT code (6 atoms): 77 s on 8 vCPUs (AMD EPYC).", "a search of a boundary's structures on the learned potential PET-MAD (36 atoms): 45 s on 16 vCPUs (AMD EPYC).", "r²SCAN relaxation of a fault, with single points of it and of the perfect crystal, in the DFT code (36 atoms): 435 s on 16 vCPUs (AMD EPYC).", "a search of a guest's sites and forms on the learned potential PET-MAD (108 atoms): 35 s on 16 vCPUs (Intel Xeon).", "r²SCAN runs of the wide cell without a guest, in the DFT code, 2 runs (108 atoms): 222 to 273 s each on 16 vCPUs (AMD EPYC, Intel Xeon).", "r²SCAN relaxation and single point of a guest at one site, in the DFT code, 5 runs (108 atoms): 674 to 3,483 s each on 16 vCPUs (Intel Xeon, Intel Xeon 6975P-C).", "PBEsol search for the perfect crystal's volume, in the DFT code (6 atoms): 32 s on 8 vCPUs (AMD EPYC).", "PBEsol single points on r²SCAN's structures, in the DFT code, 3 runs (108 atoms): 269 to 398 s each on 16 vCPUs (AMD EPYC, AMD EPYC 9755, Intel Xeon).", "RPBE search for the perfect crystal's volume, in the DFT code (6 atoms): 28 s on 8 vCPUs (AMD EPYC).", "RPBE single points on r²SCAN's structures, in the DFT code, 3 runs (108 atoms): 322 to 1,184 s each on 16 vCPUs (Intel Xeon, Intel Xeon 6975P-C)."]}